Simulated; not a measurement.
{"film": "amorphous In–Ga–Zn oxide (In:Ga:Zn = 1:4:1)", "defect": "a doubly ionised oxygen vacancy", "series": "Oxygen vacancies in whole cells of amorphous In–Ga–Zn oxides, from film to film", "method": "Plane-wave PAW DFT in our DFT code, at the one k-point (¼, ¼, ¼) and at the film's own fixed lattice. r²SCAN found the structures, with the middle of a smooth cutoff at 330 eV in the searches and then at 540 eV. HSE06, DD-PBE0 and HISS are single points at those structures, at 510 eV. DD-PBE0 has 1/ε∞ = 0.294 of exact exchange, by the film's calculated ε∞, and HISS is a double range-separated hybrid. An even number of electrons was relaxed without spin, and then tested for a lower magnetic state in r²SCAN, but not in the hybrids. \"HSE06, relaxed\" has each structure converged again in HSE06. The search alone was at the k-point (½, ½, ½). A site is named by the metals about its O in the perfect film. A vacancy's site is the O's place that is left over when all O are matched to those by the least movement. The vacancy was relaxed at every O, and again with each near O halfway into it. Further starts came from a learned potential, which relaxed nine hard shakes at every O, and annealed the 16 lowest sites for 16 ps at up to 900 K. The neutral vacancy was relaxed at every O and about the lowest ionised forms, with metals drawn together, but had no anneal of its own, which may raise the level. A neutral form counts only if it keeps its electrons, though one that gives them to the conduction band may lie lower. A minimum or a hop wasn't kept if its atoms that move over 0.5 Å (16 or more, for a neutral form) form a chain across the cell, and so join their own images. A glass can relax for good when it's disturbed. So at low or limiting minima the defect was undone and the film relaxed, and any gain of over 0.05 eV was added back there, and at each minimum that is nearer to that film than to the first. That test can miss a gain, so a low site may still owe some of its depth to one. It can also find a gain that a form hadn't taken, which puts that form too high. A vacancy's O was put back in its own place and in other holes, 24 of them for the lowest sites. Hops between those minima were then tried in rounds, the likeliest to carry the flow first, by nudged elastic bands, and each saddle was converged and relaxed down both sides. It gets the lesser of their gains, and lies no lower than either. A converged elastic band also joins its own ends, at its top, and a low one that failed to was run longer, with twice the images. A band can step over a narrow saddle or a gain, or pass through a minimum or a hop that spans the cell, and so may join its ends too low. A minimum's chain across the cell was counted from the first film. But once the search had ended, up to two refused minima of charge +2 were tested further, if they lay over 0.05 eV under the lowest and had no chain as counted from a film that had relaxed for good. Each was kept if it stayed that low after more tests for a gain, and also after allowing for its change against plain vacancies in a cell four times as large. A gain that those tests found was also added back at any kept minimum that is nearer to its film than to every earlier one. The long-range barrier is the top of the lowest way that was found from a site to its own periodic image, over the cell's lowest site, without the zero-point energy. The diffusivity D is that of one defect in equilibrium on the whole periodic network, as the mean of three axes. The search aims at the lowest way in any direction, so D is often that of one channel, which repeats from cell to cell. Rates are from harmonic transition-state theory with quantum modes and no thermal expansion, times Skodje and Truhlar's tunnelling factor for a parabolic barrier. A prefactor is one saddle's rate divided by exp(−barrier/kT), so it includes the zero-point energy, which the barrier leaves out. Every method's rate has r²SCAN's prefactor, in which any other mode within 15 cm⁻¹ of zero counts as 15. The modes are the whole cell's, at the search's settings. A site's share of the time includes its vibrations' free energy, and a rate from the lowest site counts only for that site's share. Only the sites and saddles that matter most were converged at 540 eV, and have their own hybrids and modes. The rest keep the search's energies, moved as those moved on average, though a hybrid can reorder them by a few tenths of an eV. A linear fit of ours, of the hybrids' energies to interatomic distances, then picked any further minima of charge +2 that a hybrid might put under the lowest, and up to three of those were converged too. One was passed over if it lay in another relaxed film, or if its own or a neighbour's undoing showed a gain in r²SCAN, or by that fit one of over half its depth in a hybrid. No value is the fit's. It also picked saddles to converge, where their assumed heights made a hybrid's way across seem too low or too high. A step's free energy is never taken as lower than that of either end. Where unconverged minima more than halved D in that way, the weightiest were converged too. A missed hop would make D too low, and a missed deeper site too high. A real film also has rarer and deeper sites than one cell, and other defects that trap, so fewer defects should move more slowly there. A formation energy has the Fermi level at the same method's conduction edge, with the atoms at rest, counts O from ½O₂ and H from ½H₂, and has Kumagai and Oba's correction for a charge's images, as the mean over the cell's converged structures at that charge. The level is the Fermi level at which the lowest forms that were found at the two charges tie, wherever they lie in the cell. It's counted from that edge, so one in the gap is negative. D is the vacancy's, as the net flow of O that it carries, and not a tracer's. D at the edge is for the Fermi level at the conduction edge, if the ionised vacancy freely becomes the cell's lowest neutral one, which is assumed not to move. That one's hops would raise it, and a lower neutral form would lower it. It leaves out the charge +1, and the change in vibrations between those two. In, Ga and Zn count as bonded to O within 2.65, 2.35 and 2.5 Å, and to H within 2.45, 2.2 and 2.25. A bond to O is broken or made if it passes that by 0.15 Å on both sides.", "film's_making": "The film is modelled by 8 cubic, periodic and stoichiometric cells of 174 atoms, with no surface and no hydrogen of their own. A learned potential cooled each from a melt, at 10 K/ps from 1,900 to 700 K, at no pressure. r²SCAN relaxed the cells to zero pressure, though a cube keeps a shear stress of about 1 GPa, and aged them: it put a vacancy (neutral, and +2) or a proton at each O, or a hydride beside each metal atom, relaxed, undid that and relaxed again, and kept any form that was over 0.04 eV lower with no O–O or metal–metal bond. A wider search can still find lower ones. A sputtered or ALD film isn't made so, and its structure may differ.", "known_errors": "An ionised vacancy's change fills much of so small a cell, so one cell's figures are rough. In six cells of different compositions, r²SCAN's search went on with more starts at every O, about 65% more hops and a longer anneal at 1,000 K. That found a lower way across in three, by 0.10 to 0.32 eV, and moved the barrier by 0.13 eV (root mean square; 9%) and D at 300 °C by 0.9 of a decade. In 12 cells the lowest site and the two weightiest saddles were converged again in a cell eight times as large, in r²SCAN at the lower cutoff and with no new search. The heights of 19 saddles moved by 0.27 eV (root mean square; 19% of the mean barrier), and by up to 0.8, while 5 didn't converge. None of those cells was of lowered density. A minimum that is nearer to several relaxed films than to the first takes the greatest of their gains, which may be too much. At the search's own sites every method takes r²SCAN's gain, which the lowest has in about a third of the cells. Some of a site's depth in a hybrid may be a gain of the film's that r²SCAN lacks. The remaining tests were of single hops in such films. At the full cutoff and with opposite finite differences, 12 hops' r²SCAN prefactors moved by 0.08 of a decade (root mean square; 20%), but the harmonic approximation itself wasn't tested. At the same structures, 31 r²SCAN barriers differed in VASP by 0.05 eV (root mean square; 6%). Against the RPA at the same structures, 36 barriers of defects with H were on average 12% lower in r²SCAN, and 7 to 8% in HSE06 and DD-PBE0, while HISS's scattered by 12%. For 24 of bare vacancies, the root mean square difference was 5% in HSE06 and DD-PBE0, 10% in r²SCAN and 14% in HISS.", "lab_check": "We found no measured barrier or rate that is known to be this defect's, so these values are unchecked. Models of films' anneals and transistors' drift that were built on like calculations have missed their tests against measurements.", "cell": {"name": "cell 4", "atoms": "In12 Ga48 Zn12 O102", "side_Å": 12.87, "film's_density_g/cm³": 5.53, "defects_per_cm³": "5e+20"}, "search": "786 relaxations and 630 tried hops gave 524 minima and 245 saddles that were kept. Of those, 8 sites and 12 tops were converged at 540 eV and kept, which in r²SCAN at 300 °C have 94% of the defect's time and 65% of the resistance. The main ones are given.", "lowest_sites": [{"site": "O 152 (Ga3)", "film's_change": {"furthest_move": "O by 0.99 Å", "move_over_0.5_Å": "9 O and 3 Ga", "bonds_broken": "1 In–O, 6 Ga–O and 1 Zn–O", "bonds_made": "5 Ga–O and 2 Zn–O"}, "over_the_lowest_eV": {"r²SCAN": 0.0, "HSE06": 0.0, "DD-PBE0": 0.02, "HISS": 0.16, "HSE06, relaxed": 0.0}, "share_of_the_defect's_time_in_r²SCAN": {"100 °C": "71%", "400 °C": "36%"}}, {"site": "O 115 (Ga3Zn2)", "film's_change": {"furthest_move": "Ga by 1.42 Å", "move_over_0.5_Å": "5 Ga, 5 O and 1 Zn", "bonds_broken": "5 Ga–O and 2 Zn–O", "bonds_made": "5 Ga–O and 3 Zn–O"}, "over_the_lowest_eV": {"r²SCAN": 0.01, "HSE06": 0.04, "DD-PBE0": 0.02, "HISS": 0.09, "HSE06, relaxed": 0.05}, "share_of_the_defect's_time_in_r²SCAN": {"100 °C": "12%", "400 °C": "8%"}}, {"site": "O 103 (InGa2)", "film's_change": {"furthest_move": "O by 1.70 Å", "move_over_0.5_Å": "8 O, 3 Zn and 5 Ga", "bonds_broken": "1 In–O, 6 Ga–O and 3 Zn–O", "bonds_made": "4 Ga–O and 5 Zn–O"}, "over_the_lowest_eV": {"r²SCAN": 0.08, "HSE06": 0.03, "DD-PBE0": 0.0, "HISS": 0.0, "HSE06, relaxed": 0.03}, "share_of_the_defect's_time_in_r²SCAN": {"100 °C": "2%", "400 °C": "5%"}}], "lowest_way_across_in_r²SCAN": {"steps": 7, "sites": "O 121 (Ga3), O 134 (In2Ga), O 164 (Ga2Zn), O 121 (Ga3)"}, "limiting_steps": [{"step": "one O shifts, by under 1.5 Å", "top": "a saddle", "sites": ["InGa2", "Ga3"], "O_moves_Å": 1.17, "film's_change": {"furthest_move": "O by 1.17 Å", "move_over_0.5_Å": "1 O", "bonds_broken": "2 Ga–O", "bonds_made": "1 In–O and 2 Ga–O"}, "moving_O's_metals": "Ga at 1.88 Å (5 O), Ga at 1.89 Å (4 O), Ga at 2.09 Å (5 O)", "atoms_within_3.5_Å_of_the_moving_O_xyz": "O 0.00 0.00 0.00; Ga 1.42 0.29 -1.20; Ga -1.57 0.90 -0.55; Ga -0.91 -0.77 1.71; O -2.44 0.31 0.93; O 0.88 -1.24 2.34; O 0.51 1.44 -2.34; O -1.14 2.63 -0.07; Ga 0.01 2.47 1.54; O -1.47 -2.34 0.95; O 2.90 -1.01 0.06; In -0.72 -2.80 -1.06; O -2.15 0.56 -2.26; Ga 2.07 -2.24 1.27; O 2.75 1.55 -1.02; O 2.14 -0.95 -2.45; O 1.16 -3.27 -0.03", "imaginary_wavenumber_cm⁻¹": 69, "over_the_lowest_site_eV": {"r²SCAN": 0.99, "HSE06": 1.12, "DD-PBE0": 1.2, "HISS": 1.51, "HSE06, relaxed": 1.13}, "prefactor_from_r²SCAN's_lowest_site_THz": {"100 °C": 440.0, "200 °C": 380.0, "300 °C": 350.0, "400 °C": 330.0}, "share_of_the_network's_resistance_in_r²SCAN": {"100 °C": "71%", "400 °C": "46%"}, "sets_the_barrier_in": ["r²SCAN", "HSE06", "HSE06, relaxed"]}, {"step": "the film rearranges about the defect", "top": "a saddle", "sites": ["Ga2Zn", "Ga2Zn"], "O_moves_Å": 1.41, "film's_change": {"furthest_move": "O by 1.41 Å", "move_over_0.5_Å": "2 O", "bonds_broken": "1 Ga–O and 1 Zn–O", "bonds_made": "2 Ga–O"}, "moving_O's_metals": "Ga at 1.85 Å (5 O), Ga at 1.91 Å (5 O)", "atoms_within_3.5_Å_of_the_moving_O_xyz": "O 0.00 0.00 0.00; Ga -0.70 -1.50 0.82; Ga -0.05 1.64 -0.98; Ga -0.81 -1.08 -2.14; Ga -1.91 1.21 1.27; O -1.34 0.71 -2.13; O -1.72 -1.95 -0.78; O 1.81 1.93 -0.71; O -0.99 2.57 0.34; O -2.04 -0.60 1.83; Zn 2.59 0.21 -1.27; O 0.45 -3.00 0.33; O 2.92 -0.89 0.30; O 0.32 -1.79 2.53; O 1.78 0.85 2.41; O 0.89 -1.28 -2.83; Ga 2.16 -2.53 0.37", "imaginary_wavenumber_cm⁻¹": 174, "over_the_lowest_site_eV": {"r²SCAN": 1.1, "HSE06": 1.17, "DD-PBE0": 1.22, "HISS": 1.49, "HSE06, relaxed": 1.18}, "prefactor_from_r²SCAN's_lowest_site_THz": {"100 °C": 110.0, "200 °C": 100.0, "300 °C": 98.0, "400 °C": 96.0}, "share_of_the_network's_resistance_in_r²SCAN": {"100 °C": "1%", "400 °C": "7%"}, "sets_the_barrier_in": ["HISS"]}, {"step": "the film rearranges about the defect", "top": "a saddle", "sites": ["Ga3", "Ga3"], "O_moves_Å": 1.44, "film's_change": {"furthest_move": "O by 1.44 Å", "move_over_0.5_Å": "2 O and 2 Ga", "bonds_broken": "3 Ga–O", "bonds_made": "2 Ga–O"}, "moving_O's_metals": "Ga at 1.84 Å (4 O), Ga at 1.87 Å (4 O)", "atoms_within_3.5_Å_of_the_moving_O_xyz": "O 0.00 0.00 0.00; Ga 0.99 -1.41 0.65; Ga -1.25 0.87 -1.08; Ga 1.65 1.56 1.10; O 2.31 -0.11 1.30; O -0.01 1.93 -1.93; O -2.74 1.03 -0.05; Ga 1.70 1.21 -2.21; O -1.20 -1.21 2.61; O 1.94 -2.43 -0.56; O -0.60 -3.15 -0.24; O 1.89 2.58 -0.47; O 0.52 2.20 2.39; In -2.83 -0.20 1.68; O 3.08 0.20 -1.45", "imaginary_wavenumber_cm⁻¹": 74, "over_the_lowest_site_eV": {"r²SCAN": 0.94, "HSE06": 1.1, "DD-PBE0": 1.19, "HISS": 1.57}, "prefactor_from_r²SCAN's_lowest_site_THz": {"100 °C": 84.0, "200 °C": 66.0, "300 °C": 58.0, "400 °C": 53.0}, "share_of_the_network's_resistance_in_r²SCAN": {"100 °C": "2%", "400 °C": "4%"}, "notes": ["Here, a run in relaxed HSE06 failed."]}, {"step": "the film rearranges about the defect", "top": "a saddle", "sites": ["Ga2Zn", "Ga2Zn"], "O_moves_Å": 1.46, "film's_change": {"furthest_move": "O by 1.46 Å", "move_over_0.5_Å": "2 O", "bonds_broken": "2 Ga–O", "bonds_made": "1 Ga–O and 1 Zn–O"}, "moving_O's_metals": "Ga at 1.84 Å (5 O), Ga at 1.88 Å (5 O)", "atoms_within_3.5_Å_of_the_moving_O_xyz": "O 0.00 0.00 0.00; Ga -0.77 -1.48 0.78; Ga -0.08 1.58 -1.01; Ga -1.97 1.23 1.23; O -1.42 0.65 -2.14; Ga -0.90 -1.14 -2.24; O 1.77 1.95 -0.72; O -1.82 -1.90 -0.81; O -1.04 2.57 0.27; O -2.09 -0.58 1.79; Zn 2.56 0.25 -1.27; O 0.35 -2.97 0.26; O 2.88 -0.88 0.26; O 1.75 0.88 2.37; O 0.29 -1.79 2.49; Ga 2.06 -2.50 0.30; O 0.77 -1.34 -2.94; Ga 0.72 -0.28 3.39", "imaginary_wavenumber_cm⁻¹": 167, "over_the_lowest_site_eV": {"r²SCAN": 1.08, "HSE06": 1.14, "DD-PBE0": 1.2, "HISS": 1.51, "HSE06, relaxed": 1.15}, "prefactor_from_r²SCAN's_lowest_site_THz": {"100 °C": 2.7, "200 °C": 2.5, "300 °C": 2.5, "400 °C": 2.4}, "share_of_the_network's_resistance_in_r²SCAN": {"100 °C": "0%", "400 °C": "0%"}, "sets_the_barrier_in": ["DD-PBE0"]}], "long-range_barrier_eV": {"r²SCAN": 0.99, "HSE06": 1.12, "DD-PBE0": 1.2, "HISS": 1.49, "HSE06, relaxed": 1.13}, "its_range_across_methods": {"eV": 0.5, "percent_of_their_mean": 42}, "that_barrier_plus_the_lowest_site's_formation_energy_eV": {"r²SCAN": 3.68, "HSE06": 3.99, "DD-PBE0": 5.03, "HISS": 5.1, "HSE06, relaxed": 4.03}, "plainly_relaxed_vacancies_over_the_lowest_site_in_r²SCAN_eV": {"least": 0.17, "median": 1.66}, "level_(+2/0)_between_the_lowest_forms,_from_the_conduction_edge_eV": {"r²SCAN": 0.03, "HSE06": -0.26, "DD-PBE0": -0.74, "HISS": -0.56, "HSE06, relaxed": -0.28}, "diffusivity": {"100 °C": {"log10_of_D_in_cm²/s": {"r²SCAN": -13.2, "HSE06": -15.0, "DD-PBE0": -16.0, "HISS": -19.7, "HSE06, relaxed": -15.0}, "range_in_decades": 6.5, "log10_of_D_at_the_edge": {"r²SCAN": -13.2, "HSE06": -21.9, "DD-PBE0": -35.3, "HISS": -34.5}}, "200 °C": {"log10_of_D_in_cm²/s": {"r²SCAN": -10.6, "HSE06": -12.0, "DD-PBE0": -12.9, "HISS": -15.7, "HSE06, relaxed": -12.1}, "range_in_decades": 5.1, "log10_of_D_at_the_edge": {"r²SCAN": -10.7, "HSE06": -17.3, "DD-PBE0": -27.9, "HISS": -27.2, "HSE06, relaxed": -17.8}}, "300 °C": {"log10_of_D_in_cm²/s": {"r²SCAN": -9.0, "HSE06": -10.1, "DD-PBE0": -10.8, "HISS": -13.2, "HSE06, relaxed": -10.1}, "range_in_decades": 4.2}, "400 °C": {"log10_of_D_in_cm²/s": {"r²SCAN": -7.9, "HSE06": -8.8, "DD-PBE0": -9.4, "HISS": -11.4, "HSE06, relaxed": -8.8}, "range_in_decades": 3.5, "log10_of_D_at_the_edge": {"r²SCAN": -8.0, "HSE06": -12.2, "DD-PBE0": -19.6, "HISS": -19.2, "HSE06, relaxed": -12.6}}}, "Arrhenius_fit_of_D": {"activation_energy_eV": {"r²SCAN": 0.88, "HSE06": 1.03, "DD-PBE0": 1.1, "HISS": 1.38, "HSE06, relaxed": 1.03}, "log10_of_D0_in_cm²/s": {"r²SCAN": -1.3, "HSE06": -1.1, "DD-PBE0": -1.2, "HISS": -1.1, "HSE06, relaxed": -1.1}}, "notes": ["The defect was undone at 28 minima of charge +2, and the film gained under 0.05 eV at each.", "At 1 of the converged sites and tops the run in relaxed HSE06 failed or moved away, so the HSE06 single point stands in, plus the others' mean change on relaxing."], "run_times": ["rough r²SCAN relaxations of a search, in our DFT code, 99 runs (174 atoms): 7 to 29 s each on one H200.", "rough r²SCAN searches for saddles, from guesses or nudged elastic bands, with their descents, in our DFT code, 202 runs (173 atoms): 26 to 137 s each on one H200.", "rough r²SCAN searches for saddles, from guesses or nudged elastic bands, with their descents, in our DFT code, 8 runs (173 atoms): 39 to 91 s each on one H100.", "rough r²SCAN relaxations of a search, in our DFT code, 6 runs (174 atoms): 82 to 373 s each on 4 vCPUs (AMD EPYC).", "r²SCAN relaxation and single point, in our DFT code, 9 runs (173 atoms): 11 to 17 s each on one H200.", "single points in HSE06, DD-PBE0, HISS, with the search for lower states, in our DFT code, 6 runs (173 atoms): 710 to 1,686 s each on 16 vCPUs (AMD EPYC, Intel Xeon).", "HSE06 relaxation and single point, in our DFT code, 2 runs (173 atoms): 386 to 560 s each on 16 vCPUs (AMD EPYC, Intel Xeon).", "the whole cell's rough r²SCAN force constants, by finite differences, in our DFT code, 12 runs (173 atoms): 111 to 136 s each on one H200.", "single points in HSE06, DD-PBE0, HISS, with the search for lower states, in our DFT code, 9 runs (173 atoms): 36 to 39 s each on one H200.", "HSE06 relaxation and single point, in our DFT code, 7 runs (173 atoms): 19 to 29 s each on one H200.", "the whole cell's rough r²SCAN force constants, by finite differences, in our DFT code, 4 runs (173 atoms): 133 to 157 s each on one H100.", "r²SCAN saddle search and single point, in our DFT code, 6 runs (173 atoms): 12 to 17 s each on one H200.", "HSE06 saddle search and single point, in our DFT code, 5 runs (173 atoms): 23 to 37 s each on one H200.", "r²SCAN relaxation and single point, in our DFT code, 3 runs (173 atoms): 153 to 488 s each on 8 vCPUs (AMD EPYC, Intel Xeon).", "single points in HSE06, DD-PBE0, HISS, with the search for lower states, in our DFT code, 5 runs (173 atoms): 40 to 54 s each on one H100.", "HSE06 relaxation and single point, in our DFT code, 3 runs (173 atoms): 23 to 29 s each on one H100.", "r²SCAN saddle search and single point, in our DFT code, 2 runs (173 atoms): 196 to 244 s each on 8 vCPUs (AMD EPYC).", "HSE06 saddle search and single point, in our DFT code, 2 runs (173 atoms): 31 s each on one H100.", "the molecule O₂ in each method, in our DFT code (2 atoms): 68 s on one H200."]}